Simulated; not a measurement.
{"material": "P6₃/mmc Al₅C₃N(0001) on Cm AlGa₃N₄(010) [wurtzite (11-20)]", "family": "junctions of semiconductors and insulators", "design": {"substrate": "AlGa3N4", "film": "Al5C3N", "fit": 1}, "method": "One abrupt interface between two stoichiometric slabs in vacuum, at 0 K, with the film strained to the substrate. Indices are on the axes of each space group's standard setting. Each crystal was relaxed beforehand in r²SCAN+rVV10 in VASP. The learned potential PET-MAD ranked its faces and endings, and with D3 chose the arrangement, and but for magnetic metals and some other magnets set the film's thinning and inner displacements and each slab's far face, which DFT holds as they are. r²SCAN+rVV10 in our DFT code (PAW, 480 eV, dipole correction) relaxed up to 6 Å on each side of the interface, and the same atoms of each slab alone, for up to three pairs of endings. The values are those of the pair with the highest work of separation less the cost of its two cuts, which is the potential's less what the bare slabs gain in DFT. Band edges are those of the unstrained bulk crystals in HSE06, plus any spin–orbit shift from r²SCAN in VASP, lined up by the atoms' potentials in each slab's middle, and followed to the interface along any field there.", "check_against_measurements": {"summary": "The valence offsets were compared with published measurements on 103 pairs, whatever face was measured, and the conduction offsets on 40, many of them derived from measured gaps. They were 0.91 and 0.93 eV off (root mean square). Half of the valence offsets were within 0.38 eV, but 19 missed by over 1 eV, and the worst by 3.9 eV. Sorted afterwards, those with a face that is said to be made neutral by a partly filled plane, or with a warning of a field, did no better than predicting no change, and those with a gap of over 6 eV were about 1.2 eV off. The work and the dipole are unchecked. About a fifth of the library was added after this comparison: most of its magnets, ordered alloys and semimetals, every crystal of over 24 atoms, and those with Pr, Nd or a noble gas.", "properties": {"valence offset": {"bar": "missed, with a mean error in a change of 0.92 eV, against a bar of 0.35 and 1.76 for predicting no change", "least_change_taken_as_resolved": "0.95 eV"}, "conduction offset": {"bar": "missed, with a mean error in a change of 0.70 eV, against a bar of 0.35 and 1.42 for predicting no change", "least_change_taken_as_resolved": "0.95 eV"}}}, "known_limit": "Our DFT code often warns that a k-mesh, which is shifted off Γ, lacks the crystal's symmetry. For 107 bulk crystals with that warning, the HSE06 gaps were within 0.1 eV of VASP's. Its effect on the slabs is untested.", "warnings": ["AlGa₃N₄ is a small ordered cell, which stands for a crystal whose mixed atoms are usually disordered. Its gap and band edges may differ from a random one's by a few tenths of an eV.", "Nothing tests how far the two crystals would react in time, or whether this interface could be grown. Other faces, endings or oxygen contents can give very different values."], "substrate": {"formula": "AlGa3N4", "space_group": "Cm", "lattice_lengths_A": [11.642, 3.161, 5.475], "face": "(010)", "cells_in_the_ending": 1, "outer_planes_before_relaxing": "AlGa₃N₄, AlGa₃N₄ at 1.6 Å", "on_the_relaxed_bare_face": "each element's outermost atom lies at a depth of 0.0 Å for N, 0.2 Å for Ga and 0.3 Å for Al", "hse06_gap_eV": 3.73, "r2scan_rvv10_gap_without_spin_orbit_coupling_eV": 2.87, "spin_orbit_coupling_included": true, "bare_ionisation_energy_eV": 6.68, "bare_electron_affinity_eV": 2.95}, "film": {"formula": "Al5C3N", "space_group": "P6_3/mmc", "lattice_lengths_A": [3.322, 3.322, 20.757], "face": "(0001)", "cells_in_the_ending": 1, "outer_planes_before_relaxing": "AlC, Al at 2.2 Å", "on_the_relaxed_bare_face": "each element's outermost atom lies at a depth of 0.0 Å for Al, 0.2 Å for C and 8.4 Å for N", "note": "The lattice lengths are the unstrained crystal's, and the bare levels the strained film's.", "hse06_gap_eV": 2.3, "r2scan_rvv10_gap_without_spin_orbit_coupling_eV": 1.8, "spin_orbit_coupling_included": false, "bare_ionisation_energy_eV": 4.75, "bare_electron_affinity_eV": 2.45}, "fit": "6 cells of Al₅C₃N(0001) on 1 of AlGa₃N₄(010), with [1-100] along [001], in 56.3 Å² and 204 atoms; the film is strained by +3.1% and −4.9% in the plane and +0.4% along its normal", "values": {"valence_offset_eV": 1.06, "conduction_offset_eV": -0.37, "work_of_separation_J_per_m2": 1.46, "shortest_distance_across_A": 1.9, "interface_dipole_eV": -0.87, "alignment": "straddling (type I), with the lower conduction edge in Al₅C₃N and the higher valence edge in Al₅C₃N"}, "standard_errors": {}, "definitions": {"valence_offset_eV": "The film's valence edge less the substrate's.", "conduction_offset_eV": "The film's conduction edge less the substrate's.", "work_of_separation_J_per_m2": "The energy to part the interface into two relaxed slabs, with the film still strained.", "shortest_distance_across_A": "The shortest distance between an atom of the substrate and one of the film.", "interface_dipole_eV": "How far joining raises the film's levels against the substrate's, from where a common vacuum level puts them."}, "search": ["the learned potential PET-MAD, with D3's dispersion, relaxed 32 placings of 2 pairs of endings, and has a work of separation of 1.46 J/m² for this one", "AlGa₃N₄ ends, before relaxing and in one cell of its face, in AlGa₃N₄, AlGa₃N₄ at 1.6 Å", "Al₅C₃N ends, before relaxing and in one cell of its face, in AlC, Al at 2.2 Å", "AlGa₃N₄'s indices are on its ordered cell's axes, and its (010) is the (11-20) face of its parent wurtzite"], "other_endings": ["in the same DFT with Al₅C₃N ending in AlN, AlC at 2.1 Å, which ranks 0.19 J/m² behind: valence offset +1.51 eV, conduction offset +0.08 eV, dipole −0.04 eV and work of separation 1.26 J/m², with a bare ionisation energy of 5.13 eV for Al₅C₃N and Al–N nearest across (its joined cell's furthest atom, of Al, moved 0.59 Å)"], "bonding": "shortest distance across 1.90 Å (Al–N, the film's atom first); contacts within 1.17 times their covalent radii and 0.7 Å of both atoms' shortest: Al–N 7.1 per nm² at 1.90–2.13 Å, C–Ga 1.8 per nm² at 2.17 Å, C–Al 1.8 per nm² at 2.24 Å, Al–Al 1.8 per nm² at 2.56 Å, Al–Ga 8.9 per nm² at 2.59–2.79 Å", "structure": {"cell_A": [[5.475, 0.0, 0.0], [0.001, 10.274, 0.0], [0.0, 0.0, 51.84]], "symbols": "Ga Ga Ga Al N N N N Ga Ga Ga Al N N N N Ga Ga Ga Al N N N N Ga Ga Ga Al N N N N Ga Ga Ga Al N N N N Ga Ga Ga Al N N N N Ga Ga Ga Al N N N N Ga Ga Ga Al N N N N Ga Ga Ga Al N N N N Ga Ga Ga Al N N N N Ga Ga Ga Al N N N N Ga Ga Ga Al N N N N Al N Al C Al C Al C Al Al N Al C Al C Al C Al Al N Al C Al C Al C Al Al N Al C Al C Al C Al Al N Al C Al C Al C Al Al N Al C Al C Al C Al Al N Al C Al C Al C Al Al N Al C Al C Al C Al Al N Al C Al C Al C Al Al N Al C Al C Al C Al Al N Al C Al C Al C Al Al N Al C Al C Al C Al", "substrate_atoms": 96, "positions_from_the_learned_potential_A": [[2.54, 5.03, 6.99], [1.08, 2.45, 7.0], [2.56, 10.17, 6.99], [1.09, 7.61, 7.02], [2.76, 3.22, 6.85], [0.88, 0.65, 6.74], [2.71, 8.36, 6.8], [0.9, 5.85, 6.78], [5.45, 0.0, 8.31], [3.67, 7.72, 8.32], [5.46, 5.15, 8.31], [3.66, 2.59, 8.34], [0.04, 8.32, 8.37], [3.65, 5.78, 8.35], [5.44, 3.2, 8.36], [3.65, 0.69, 8.35], [2.73, 5.14, 9.96], [0.92, 2.58, 9.97], [2.74, 0.01, 9.97], [0.92, 7.72, 9.97], [2.78, 3.17, 9.95], [0.9, 0.63, 9.93], [2.71, 8.34, 9.94], [0.91, 5.81, 9.93], [5.48, 10.27, 11.52], [3.65, 7.72, 11.52], [0.01, 5.16, 11.52], [3.65, 2.59, 11.52], [0.04, 8.31, 11.52], [3.65, 5.77, 11.52], [5.44, 3.21, 11.52], [3.66, 0.69, 11.52], [2.74, 5.14, 13.1], [0.91, 2.58, 13.1], [2.75, 0.02, 13.1], [0.92, 7.72, 13.1], [2.78, 3.17, 13.1], [0.91, 0.64, 13.1], [2.7, 8.34, 13.1], [0.92, 5.83, 13.1], [5.48, 10.27, 14.68], [3.65, 7.72, 14.68], [0.01, 5.16, 14.68], [3.65, 2.59, 14.68], [0.04, 8.31, 14.68], [3.65, 5.77, 14.68], [5.44, 3.21, 14.68], [3.66, 0.69, 14.68], [2.74, 5.14, 16.26], [0.91, 2.58, 16.26], [2.75, 0.02, 16.26], [0.92, 7.72, 16.26], [2.78, 3.17, 16.26], [0.91, 0.64, 16.26], [2.7, 8.34, 16.26], [0.92, 5.83, 16.26], [5.48, 10.27, 17.84], [3.65, 7.72, 17.84], [0.01, 5.16, 17.84], [3.65, 2.59, 17.84], [0.04, 8.31, 17.84], [3.65, 5.77, 17.84], [5.44, 3.21, 17.84], [3.66, 0.69, 17.84], [2.74, 5.14, 19.4], [0.92, 2.59, 19.4], [2.74, 0.02, 19.42], [0.91, 7.72, 19.42], [2.78, 3.18, 19.41], [0.91, 0.64, 19.43], [2.7, 8.35, 19.44], [0.93, 5.82, 19.42], [5.45, 10.27, 20.98], [3.65, 7.74, 21.02], [0.01, 5.15, 20.99], [3.67, 2.57, 20.97], [0.04, 8.33, 21.0], [3.67, 5.81, 20.96], [5.46, 3.19, 20.98], [3.62, 0.66, 21.03], [2.74, 5.12, 22.47], [0.97, 2.56, 22.54], [2.69, 0.06, 22.66], [0.9, 7.74, 22.59], [2.79, 3.2, 22.51], [0.85, 0.61, 22.64], [2.69, 8.36, 22.69], [0.96, 5.86, 22.55], [5.19, 10.18, 24.02], [3.66, 7.48, 24.14], [0.12, 5.16, 24.12], [3.81, 2.81, 24.03], [5.41, 8.25, 24.12], [3.68, 5.59, 24.05], [0.1, 3.27, 24.02], [3.59, 0.94, 24.14], [1.06, 1.74, 44.96], [0.2, 0.03, 45.1], [0.2, 0.03, 43.07], [1.04, 1.74, 42.74], [1.07, 1.74, 40.83], [0.13, 0.03, 39.84], [1.93, 0.03, 38.84], [1.97, 0.03, 36.92], [0.07, 0.03, 36.62], [1.96, 0.03, 34.63], [0.07, 0.03, 34.63], [0.07, 0.03, 32.63], [1.97, 0.03, 32.33], [1.91, 0.06, 30.46], [0.15, 0.05, 29.51], [1.14, 1.83, 28.44], [1.12, 1.68, 26.54], [0.26, 0.01, 26.71], [1.06, 5.16, 44.96], [0.2, 3.45, 45.1], [0.2, 3.45, 43.07], [1.04, 5.16, 42.74], [1.07, 5.16, 40.83], [0.13, 3.45, 39.84], [1.93, 3.45, 38.84], [1.97, 3.45, 36.92], [0.07, 3.45, 36.62], [1.96, 3.46, 34.63], [0.07, 3.46, 34.63], [0.08, 3.46, 32.63], [1.97, 3.46, 32.33], [1.98, 3.51, 30.37], [0.14, 3.48, 29.31], [1.06, 5.22, 28.18], [1.02, 5.26, 26.12], [0.27, 3.28, 25.9], [3.79, 3.45, 44.96], [2.94, 1.74, 45.1], [2.94, 1.74, 43.07], [3.78, 3.45, 42.74], [3.8, 3.45, 40.83], [2.87, 1.74, 39.84], [4.67, 1.74, 38.84], [4.7, 1.74, 36.92], [2.81, 1.74, 36.62], [4.7, 1.74, 34.63], [2.81, 1.74, 34.63], [2.81, 1.74, 32.63], [4.71, 1.74, 32.33], [4.7, 1.8, 30.42], [2.89, 1.78, 29.47], [3.81, 3.4, 28.2], [3.75, 3.34, 26.22], [2.97, 1.42, 26.02], [1.06, 8.59, 44.96], [0.2, 6.88, 45.1], [0.2, 6.87, 43.07], [1.05, 8.59, 42.74], [1.07, 8.59, 40.83], [0.13, 6.88, 39.84], [1.93, 6.88, 38.84], [1.97, 6.88, 36.92], [0.07, 6.88, 36.62], [1.96, 6.88, 34.63], [0.07, 6.88, 34.63], [0.08, 6.88, 32.63], [1.97, 6.88, 32.33], [1.96, 6.8, 30.41], [0.14, 6.82, 29.43], [1.07, 8.53, 28.64], [1.12, 8.63, 26.8], [0.23, 7.22, 25.97], [3.79, 6.88, 44.96], [2.94, 5.16, 45.1], [2.94, 5.16, 43.07], [3.78, 6.87, 42.74], [3.8, 6.88, 40.83], [2.87, 5.17, 39.84], [4.67, 5.17, 38.84], [4.7, 5.17, 36.92], [2.81, 5.17, 36.62], [4.7, 5.17, 34.63], [2.81, 5.17, 34.63], [2.81, 5.17, 32.63], [4.71, 5.17, 32.33], [4.71, 5.13, 30.36], [2.87, 5.16, 29.28], [3.84, 6.83, 28.38], [3.81, 6.94, 26.43], [3.01, 5.2, 25.81], [3.79, 0.03, 44.96], [2.94, 8.59, 45.1], [2.94, 8.59, 43.07], [3.78, 0.02, 42.74], [3.8, 0.03, 40.83], [2.87, 8.59, 39.84], [4.67, 8.59, 38.84], [4.71, 8.59, 36.92], [2.81, 8.59, 36.62], [4.7, 8.59, 34.63], [2.81, 8.59, 34.63], [2.81, 8.59, 32.63], [4.71, 8.59, 32.33], [4.65, 8.55, 30.45], [2.88, 8.56, 29.53], [3.8, 0.05, 28.63], [3.87, 10.24, 26.79], [2.95, 8.64, 26.6]], "relaxed_positions_A": [[2.54, 5.03, 6.99], [1.08, 2.45, 7.0], [2.56, 10.17, 6.99], [1.09, 7.61, 7.02], [2.76, 3.22, 6.85], [0.88, 0.65, 6.74], [2.71, 8.36, 6.8], [0.9, 5.85, 6.78], [5.45, 0.0, 8.31], [3.67, 7.72, 8.32], [5.46, 5.15, 8.31], [3.66, 2.59, 8.34], [0.04, 8.32, 8.37], [3.65, 5.78, 8.35], [5.44, 3.2, 8.36], [3.65, 0.69, 8.35], [2.73, 5.14, 9.96], [0.92, 2.58, 9.97], [2.74, 0.01, 9.97], [0.92, 7.72, 9.97], [2.78, 3.17, 9.95], [0.9, 0.63, 9.93], [2.71, 8.34, 9.94], [0.91, 5.81, 9.93], [5.48, 10.27, 11.52], [3.65, 7.72, 11.52], [0.01, 5.16, 11.52], [3.65, 2.59, 11.52], [0.04, 8.31, 11.52], [3.65, 5.77, 11.52], [5.44, 3.21, 11.52], [3.66, 0.69, 11.52], [2.74, 5.14, 13.1], [0.91, 2.58, 13.1], [2.75, 0.02, 13.1], [0.92, 7.72, 13.1], [2.78, 3.17, 13.1], [0.91, 0.64, 13.1], [2.7, 8.34, 13.1], [0.92, 5.83, 13.1], [5.48, 10.27, 14.68], [3.65, 7.72, 14.68], [0.01, 5.16, 14.68], [3.65, 2.59, 14.68], [0.04, 8.31, 14.68], [3.65, 5.77, 14.68], [5.44, 3.21, 14.68], [3.66, 0.69, 14.68], [2.74, 5.14, 16.26], [0.91, 2.58, 16.26], [2.75, 0.02, 16.26], [0.92, 7.72, 16.26], [2.78, 3.17, 16.26], [0.91, 0.64, 16.26], [2.7, 8.34, 16.26], [0.92, 5.83, 16.26], [5.48, 10.27, 17.84], [3.65, 7.72, 17.84], [0.01, 5.16, 17.84], [3.65, 2.59, 17.84], [0.04, 8.31, 17.84], [3.65, 5.77, 17.84], [5.44, 3.21, 17.84], [3.66, 0.69, 17.84], [2.74, 5.14, 19.41], [0.92, 2.58, 19.41], [2.74, 0.02, 19.43], [0.91, 7.72, 19.43], [2.78, 3.18, 19.41], [0.9, 0.64, 19.43], [2.7, 8.34, 19.44], [0.93, 5.82, 19.42], [5.45, 10.27, 21.0], [3.65, 7.74, 21.04], [0.01, 5.15, 21.0], [3.67, 2.57, 20.98], [0.03, 8.32, 21.0], [3.67, 5.8, 20.96], [5.46, 3.19, 20.98], [3.62, 0.66, 21.03], [2.74, 5.12, 22.49], [0.97, 2.55, 22.55], [2.69, 0.06, 22.68], [0.9, 7.75, 22.59], [2.79, 3.2, 22.51], [0.84, 0.6, 22.64], [2.69, 8.36, 22.68], [0.96, 5.86, 22.55], [5.21, 10.2, 24.08], [3.65, 7.49, 24.17], [0.13, 5.17, 24.14], [3.81, 2.8, 24.05], [5.41, 8.25, 24.13], [3.68, 5.6, 24.05], [0.09, 3.28, 24.02], [3.59, 0.94, 24.14], [1.07, 1.74, 44.98], [0.22, 0.02, 45.12], [0.22, 0.02, 43.08], [1.06, 1.74, 42.76], [1.08, 1.74, 40.85], [0.15, 0.03, 39.85], [1.95, 0.03, 38.86], [1.98, 0.03, 36.94], [0.09, 0.03, 36.64], [1.98, 0.03, 34.64], [0.09, 0.03, 34.64], [0.09, 0.03, 32.65], [1.99, 0.03, 32.35], [1.91, 0.06, 30.48], [0.15, 0.04, 29.52], [1.15, 1.84, 28.45], [1.13, 1.68, 26.54], [0.26, 0.01, 26.73], [1.07, 5.16, 44.98], [0.22, 3.45, 45.12], [0.22, 3.45, 43.08], [1.06, 5.16, 42.76], [1.08, 5.16, 40.85], [0.15, 3.45, 39.85], [1.95, 3.45, 38.86], [1.98, 3.45, 36.94], [0.09, 3.45, 36.64], [1.98, 3.45, 34.64], [0.09, 3.45, 34.64], [0.09, 3.45, 32.65], [1.99, 3.45, 32.35], [1.99, 3.51, 30.39], [0.15, 3.49, 29.31], [1.07, 5.23, 28.18], [1.02, 5.27, 26.11], [0.27, 3.29, 25.91], [3.81, 3.45, 44.98], [2.96, 1.74, 45.12], [2.96, 1.74, 43.08], [3.8, 3.45, 42.76], [3.82, 3.45, 40.85], [2.88, 1.74, 39.85], [4.69, 1.74, 38.86], [4.72, 1.74, 36.94], [2.83, 1.74, 36.64], [4.72, 1.74, 34.64], [2.83, 1.74, 34.64], [2.83, 1.74, 32.65], [4.72, 1.74, 32.35], [4.7, 1.79, 30.44], [2.9, 1.78, 29.48], [3.82, 3.4, 28.21], [3.75, 3.33, 26.22], [2.97, 1.42, 26.03], [1.07, 8.59, 44.98], [0.22, 6.87, 45.12], [0.22, 6.87, 43.08], [1.06, 8.58, 42.76], [1.08, 8.59, 40.85], [0.15, 6.88, 39.85], [1.95, 6.88, 38.86], [1.98, 6.88, 36.94], [0.09, 6.88, 36.64], [1.98, 6.88, 34.64], [0.09, 6.88, 34.64], [0.09, 6.88, 32.65], [1.99, 6.88, 32.35], [1.97, 6.81, 30.43], [0.14, 6.83, 29.43], [1.08, 8.53, 28.64], [1.12, 8.64, 26.8], [0.24, 7.23, 25.97], [3.81, 6.87, 44.98], [2.96, 5.16, 45.12], [2.96, 5.16, 43.08], [3.8, 6.87, 42.76], [3.82, 6.87, 40.85], [2.88, 5.16, 39.85], [4.69, 5.16, 38.86], [4.72, 5.16, 36.94], [2.83, 5.16, 36.64], [4.72, 5.17, 34.64], [2.83, 5.17, 34.64], [2.83, 5.17, 32.65], [4.72, 5.17, 32.35], [4.73, 5.13, 30.38], [2.88, 5.16, 29.29], [3.85, 6.83, 28.4], [3.81, 6.94, 26.44], [3.01, 5.2, 25.82], [3.81, 0.02, 44.98], [2.96, 8.59, 45.12], [2.96, 8.59, 43.08], [3.8, 0.02, 42.76], [3.82, 0.03, 40.85], [2.88, 8.59, 39.85], [4.69, 8.59, 38.86], [4.72, 8.59, 36.94], [2.83, 8.59, 36.64], [4.72, 8.59, 34.64], [2.83, 8.59, 34.64], [2.83, 8.59, 32.65], [4.72, 8.59, 32.35], [4.65, 8.55, 30.47], [2.88, 8.56, 29.54], [3.8, 0.06, 28.64], [3.88, 10.23, 26.8], [2.95, 8.65, 26.6]], "largest_force_eV_per_A": 0.039}, "run_times": ["structure search with the learned potential PET-MAD and D3 (204 atoms): 605 s on 16 vCPUs (AMD EPYC).", "r²SCAN+rVV10 potentials and edges of a bulk crystal in our DFT code, 2 runs (8 to 18 atoms): 8 to 10 s each on 16 vCPUs (AMD EPYC, Intel Xeon).", "HSE06 band edges of a bulk crystal in our DFT code, 2 runs (8 to 18 atoms): 8 to 14 s each on 16 vCPUs (AMD EPYC, Intel Xeon).", "r²SCAN+rVV10 relaxation of a slab in our DFT code, 5 runs (96 to 204 atoms): 75 to 887 s each on 16 vCPUs (Intel Xeon).", "r²SCAN+rVV10 single point of a slab in our DFT code, 5 runs (96 to 204 atoms): 41 to 151 s each on 16 vCPUs (Intel Xeon)."]}